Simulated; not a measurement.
{"series": "The 180° wall on (100), with the tetragonal pattern reversed and the polar layers in register, moving so that the threefold oxygens pass through the cations' plane, into the next tetrahedron along c, in ZrO₂, on its own relaxed lattice, with a defect at (0, 0, 0) and (−0.25, −0.25, 0.25) of the non-polar parent's cell, in a supercell of 192 sites", "what_changes": "the defect", "about": "These values are gathered from the members' own records, and the series may have further members that aren't given here. A pair of members is compared in the methods that have both. The methods disagree on it if two put it in opposite orders, each by more than any stated margin, and it's otherwise too close to tell if one is within that margin. Signs are counted likewise. A percentage is null where the mean size is within the margin. Agreement between methods doesn't show that they're right.", "quantities": [{"quantity": "the defect's binding energy to the wall, in eV", "methods_and_checks": ["Plane-wave PAW DFT at 0 K in the DFT code. The structures are r²SCAN+rVV10's, and the other methods are single points on those, scaled to their own lattices. No measured binding energy was found. In cells of 1.5 to 2.25 times the area, those of 54 cases in wurtzites changed on average by 7% of their mean size (one more took another form), three in PbTiO₃ by 27% and nine in HfO₂ by 23%."], "members": [{"member": "Al in place of Zr paired with a vacancy of O, with a charge of +1", "note": "At 2 of its places the flat wall was no minimum, and all or part of it moved with no barrier.", "r²SCAN+rVV10": 0.648, "r²SCAN": 0.612, "PBEsol": 0.635, "LDA": 0.668, "HSE06": 0.625}, {"member": "La in place of Zr paired with a vacancy of O, with a charge of +1", "note": "From 2 of its places all or part of the flat wall leant or moved, as it relaxed or in the search for lower forms. At its lowest place the wall is partway through a step. Holding it there costs more for a larger area, so the binding depends on the defects' spacing.", "r²SCAN+rVV10": 0.989, "r²SCAN": 1.038, "PBEsol": 0.94, "LDA": 0.927, "HSE06": 1.12}, {"member": "Y in place of Zr paired with a vacancy of O, with a charge of +1", "note": "At 3 of its places the flat wall was no minimum, and all or part of it moved with no barrier. At its lowest place the wall is partway through a step. Holding it there costs more for a larger area, so the binding depends on the defects' spacing.", "r²SCAN+rVV10": 1.044, "r²SCAN": 1.083, "PBEsol": 0.979, "LDA": 0.958, "HSE06": 1.151}], "agreement": {"margin": 0.02, "all methods": {"on_each_member's_sign": {"agree": 3, "disagree": 0}, "on_each_pair's_order": {"agree": 3, "disagree": 0}}, "r²SCAN against r²SCAN+rVV10": {"on_each_member's_sign": {"agree": 3, "disagree": 0}, "on_each_pair's_order": {"agree": 3, "disagree": 0}, "mean_difference": 0.0173, "mean_absolute_difference_as_percent_of_the_mean_size": 4.6, "mean_absolute_difference_in_changes_between_members_as_percent_of_their_mean_size": 21.5}, "PBEsol against r²SCAN+rVV10": {"on_each_member's_sign": {"agree": 3, "disagree": 0}, "on_each_pair's_order": {"agree": 3, "disagree": 0}, "mean_difference": -0.0423, "mean_absolute_difference_as_percent_of_the_mean_size": 4.7, "mean_absolute_difference_in_changes_between_members_as_percent_of_their_mean_size": 13.1}, "LDA against r²SCAN+rVV10": {"on_each_member's_sign": {"agree": 3, "disagree": 0}, "on_each_pair's_order": {"agree": 3, "disagree": 0}, "mean_difference": -0.0427, "mean_absolute_difference_as_percent_of_the_mean_size": 6.3, "mean_absolute_difference_in_changes_between_members_as_percent_of_their_mean_size": 26.8}, "HSE06 against r²SCAN+rVV10": {"on_each_member's_sign": {"agree": 3, "disagree": 0}, "on_each_pair's_order": {"agree": 3, "disagree": 0}, "mean_difference": 0.0717, "mean_absolute_difference_as_percent_of_the_mean_size": 9.7, "mean_absolute_difference_in_changes_between_members_as_percent_of_their_mean_size": 38.9}}}, {"quantity": "the highest climb to pass the defect, in the harder direction, less the clean wall's barrier, in eV", "methods_and_checks": ["Plane-wave PAW DFT at 0 K in the DFT code. The structures are r²SCAN+rVV10's, and the other methods are single points on those, scaled to their own lattices. These barriers are for a periodic cell, and none has been checked against a measurement. In AlN eight defects' effects on one changed by 100% of their mean size, on average, in a cell of twice the area."], "members": [{"member": "Al in place of Zr paired with a vacancy of O, with a charge of +1", "note": "At 2 of its places the flat wall was no minimum, and all or part of it moved with no barrier. Switching carries one part of the defect along, and a wall that leaves it behind wasn't calculated.", "r²SCAN+rVV10": 0.921, "r²SCAN": 0.914, "PBEsol": 0.872, "LDA": 0.867, "HSE06": 0.932}, {"member": "La in place of Zr paired with a vacancy of O, with a charge of +1", "note": "From 2 of its places all or part of the flat wall leant or moved, as it relaxed or in the search for lower forms. At its lowest place the wall is partway through a step. Holding it there costs more for a larger area, so the binding depends on the defects' spacing. Band 2 has a well on its way. Between its images the highest climbs, upwards and downwards, are 0.22 and 1.20 eV in r²SCAN+rVV10, while the other values count only its top and its ends. Switching carries one part of the defect along, and a wall that leaves it behind wasn't calculated.", "r²SCAN+rVV10": 1.127, "r²SCAN": 1.17, "PBEsol": 1.062, "LDA": 1.043, "HSE06": 1.255}, {"member": "Y in place of Zr paired with a vacancy of O, with a charge of +1", "note": "At 3 of its places the flat wall was no minimum, and all or part of it moved with no barrier. At its lowest place the wall is partway through a step. Holding it there costs more for a larger area, so the binding depends on the defects' spacing. Switching carries one part of the defect along, and a wall that leaves it behind wasn't calculated.", "r²SCAN+rVV10": 1.16, "r²SCAN": 1.197, "PBEsol": 1.081, "LDA": 1.062, "HSE06": 1.27}], "agreement": {"margin": 0.02, "all methods": {"on_each_member's_sign": {"agree": 3, "disagree": 0}, "on_each_pair's_order": {"agree": 2, "disagree": 0, "too_close_to_tell": 1}}, "r²SCAN against r²SCAN+rVV10": {"on_each_member's_sign": {"agree": 3, "disagree": 0}, "on_each_pair's_order": {"agree": 3, "disagree": 0}, "mean_difference": 0.0243, "mean_absolute_difference_as_percent_of_the_mean_size": 2.7, "mean_absolute_difference_in_changes_between_members_as_percent_of_their_mean_size": 20.9}, "PBEsol against r²SCAN+rVV10": {"on_each_member's_sign": {"agree": 3, "disagree": 0}, "on_each_pair's_order": {"agree": 2, "disagree": 0, "too_close_to_tell": 1}, "mean_difference": -0.0643, "mean_absolute_difference_as_percent_of_the_mean_size": 6.0, "mean_absolute_difference_in_changes_between_members_as_percent_of_their_mean_size": 12.6}, "LDA against r²SCAN+rVV10": {"on_each_member's_sign": {"agree": 3, "disagree": 0}, "on_each_pair's_order": {"agree": 2, "disagree": 0, "too_close_to_tell": 1}, "mean_difference": -0.0787, "mean_absolute_difference_as_percent_of_the_mean_size": 7.4, "mean_absolute_difference_in_changes_between_members_as_percent_of_their_mean_size": 18.4}, "HSE06 against r²SCAN+rVV10": {"on_each_member's_sign": {"agree": 3, "disagree": 0}, "on_each_pair's_order": {"agree": 2, "disagree": 0, "too_close_to_tell": 1}, "mean_difference": 0.083, "mean_absolute_difference_as_percent_of_the_mean_size": 7.8, "mean_absolute_difference_in_changes_between_members_as_percent_of_their_mean_size": 49.0}}}]}